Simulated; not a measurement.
{"material": "P6₃/mmc BN(0001) on R-3m RbSmS₂(0001)", "family": "junctions of semiconductors and insulators", "design": {"substrate": "RbSmS2", "film": "BN", "fit": 1}, "method": "One abrupt interface between two stoichiometric slabs in vacuum, at 0 K, with the film strained to the substrate. Indices are on the axes of each space group's standard setting. Each crystal was relaxed beforehand in r²SCAN+rVV10 in VASP. The learned potential PET-MAD ranked its faces and endings, and with D3 chose the arrangement, and but for magnetic metals and some other magnets set the film's thinning and inner displacements and each slab's far face, which DFT holds as they are. r²SCAN+rVV10 in our DFT code (PAW, 480 eV, dipole correction) relaxed up to 6 Å on each side of the interface, and the same atoms of each slab alone, for up to three pairs of endings. The values are those of the pair with the highest work of separation less the cost of its two cuts, which is the potential's less what the bare slabs gain in DFT. Band edges are those of the unstrained bulk crystals in HSE06, plus any spin–orbit shift from r²SCAN in VASP, lined up by the atoms' potentials in each slab's middle, and followed to the interface along any field there.", "check_against_measurements": {"summary": "The valence offsets were compared with published measurements on 103 pairs, whatever face was measured, and the conduction offsets on 40, many of them derived from measured gaps. They were 0.91 and 0.93 eV off (root mean square). Half of the valence offsets were within 0.38 eV, but 19 missed by over 1 eV, and the worst by 3.9 eV. Sorted afterwards, those with a face that is said to be made neutral by a partly filled plane, or with a warning of a field, did no better than predicting no change, and those with a gap of over 6 eV were about 1.2 eV off. The work and the dipole are unchecked. About a fifth of the library was added after this comparison: most of its magnets, ordered alloys and semimetals, every crystal of over 24 atoms, and those with Pr, Nd or a noble gas.", "properties": {"valence offset": {"bar": "missed, with a mean error in a change of 0.92 eV, against a bar of 0.35 and 1.76 for predicting no change", "least_change_taken_as_resolved": "0.95 eV"}, "conduction offset": {"bar": "missed, with a mean error in a change of 0.70 eV, against a bar of 0.35 and 1.42 for predicting no change", "least_change_taken_as_resolved": "0.95 eV"}}}, "known_limit": "Where our DFT code holds a lanthanide's 4f shell in the core, it uses pslibrary's PAW files with an added f projector. That projector was set by agreement with VASP, so a repeat in VASP isn't wholly independent.", "warnings": ["The 4f electrons of Sm are held in the core, as for a trivalent atom, by pslibrary's PAW files with an added f projector that was set by agreement with VASP.", "Nothing tests how far the two crystals would react in time, or whether this interface could be grown. Other faces, endings or oxygen contents can give very different values."], "caution": "Some of these results are doubtful; see the notes after them.", "substrate": {"formula": "RbSmS2", "space_group": "R-3m", "lattice_lengths_A": [4.138, 4.138, 22.897], "face": "(0001)", "cells_in_the_ending": 2, "outer_planes_before_relaxing": "Rb, S₂ at 2.3 Å", "on_the_relaxed_bare_face": "each element's outermost atom lies at a depth of 0.0 Å for Rb, 2.0 Å for S and 3.5 Å for Sm", "hse06_gap_eV": 3.09, "r2scan_rvv10_gap_without_spin_orbit_coupling_eV": 2.55, "spin_orbit_coupling_included": true, "bare_ionisation_energy_eV": 2.3, "bare_electron_affinity_eV": -0.79}, "film": {"formula": "BN", "space_group": "P6_3/mmc", "lattice_lengths_A": [2.502, 2.502, 6.471], "face": "(0001)", "cells_in_the_ending": 1, "outer_planes_before_relaxing": "BN, BN at 3.2 Å", "on_the_relaxed_bare_face": "each element's outermost atom lies at a depth of 0.0 Å for N and 0.1 Å for B", "note": "The lattice lengths are the unstrained crystal's, and the bare levels the strained film's.", "hse06_gap_eV": 5.52, "r2scan_rvv10_gap_without_spin_orbit_coupling_eV": 4.72, "spin_orbit_coupling_included": false, "bare_ionisation_energy_eV": 6.06, "bare_electron_affinity_eV": 0.54}, "fit": "6 cells of BN(0001) on 2 of RbSmS₂(0001), with [1-100] along [11-20], in 29.7 Å² and 96 atoms; the film is strained by −4.5% and −4.5% in the plane and −2.3% along its normal", "values": {"valence_offset_eV": -3.27, "conduction_offset_eV": -0.84, "work_of_separation_J_per_m2": 0.2, "shortest_distance_across_A": 3.14, "interface_dipole_eV": 0.49, "alignment": "staggered (type II), with the lower conduction edge in BN and the higher valence edge in RbSmS₂"}, "standard_errors": {}, "definitions": {"valence_offset_eV": "The film's valence edge less the substrate's.", "conduction_offset_eV": "The film's conduction edge less the substrate's.", "work_of_separation_J_per_m2": "The energy to part the interface into two relaxed slabs, with the film still strained.", "shortest_distance_across_A": "The shortest distance between an atom of the substrate and one of the film.", "interface_dipole_eV": "How far joining raises the film's levels against the substrate's, from where a common vacuum level puts them."}, "search": ["the learned potential PET-MAD, with D3's dispersion, relaxed 32 placings, and has a work of separation of 0.29 J/m² for this one", "RbSmS₂(0001) is made neutral by a partly filled outer plane, and ends, before relaxing and in 2 cells of its face, in Rb, S₂ at 2.3 Å", "BN ends, before relaxing and in one cell of its face, in BN, BN at 3.2 Å", "the potential has no spin, and was given Y in place of Sm"], "other_endings": [], "bonding": "shortest distance across 3.14 Å (B–Rb, the film's atom first); contacts within 1.17 times their covalent radii and 0.7 Å of both atoms' shortest: B–Rb 10.1 per nm² at 3.14–3.52 Å, N–Rb 10.1 per nm² at 3.31–3.35 Å", "structure": {"cell_A": [[-2.069, 3.584, 0.0], [-6.207, -3.584, 0.0], [0.0, 0.0, 56.0]], "symbols": "Rb S S Sm Sm S S Rb Rb S S Sm Sm S S Rb Rb S S Sm Sm S S Rb B N B N B N B N B N B N B N B N B N B N B N B N B N B N B N B N B N B N B N B N B N B N B N B N B N B N B N B N B N B N B N B N B N B N B N B N", "substrate_atoms": 24, "positions_from_the_learned_potential_A": [[-4.17, -0.02, 7.44], [-6.2, -1.19, 9.49], [-2.09, -1.2, 9.46], [-2.06, 1.2, 10.88], [-4.16, -2.4, 10.93], [-4.12, 0.01, 12.36], [-0.02, -0.01, 12.35], [-4.14, 2.39, 14.65], [-6.21, -1.19, 14.65], [-6.21, 1.19, 16.96], [-2.07, 1.19, 16.96], [-8.28, -0.0, 18.47], [-4.14, -0.0, 18.47], [-4.14, 2.39, 19.97], [-6.21, -1.19, 19.97], [-2.07, 1.19, 22.28], [-6.21, 1.19, 22.28], [-4.15, -0.01, 24.51], [-6.2, -3.58, 24.51], [-6.23, -1.21, 26.02], [-4.12, 2.4, 25.96], [-2.08, 1.2, 27.37], [-6.2, 1.19, 27.42], [-4.1, 0.01, 29.39], [-3.59, 1.58, 48.56], [-4.28, 0.38, 48.56], [-4.27, 0.36, 45.3], [-3.58, 1.55, 45.3], [-3.59, 1.58, 42.06], [-4.28, 0.38, 42.06], [-4.27, 0.38, 38.9], [-3.58, 1.58, 38.9], [-3.58, 1.62, 35.65], [-4.28, 0.43, 35.9], [-3.21, 0.94, 32.26], [-2.56, 2.09, 31.77], [-5.66, 0.38, 48.56], [-6.35, -0.81, 48.56], [-6.34, -0.84, 45.3], [-5.65, 0.36, 45.3], [-5.66, 0.38, 42.06], [-6.34, -0.81, 42.06], [-6.34, -0.81, 38.9], [-5.65, 0.38, 38.9], [-5.67, 0.42, 35.64], [-6.33, -0.75, 35.23], [-5.32, -0.28, 32.22], [-4.61, 0.91, 32.52], [-3.59, -0.81, 48.56], [-4.28, -2.01, 48.56], [-4.27, -2.03, 45.3], [-3.58, -0.84, 45.3], [-3.59, -0.81, 42.06], [-4.28, -2.01, 42.06], [-4.27, -2.01, 38.9], [-3.58, -0.81, 38.9], [-3.59, -0.77, 35.83], [-4.31, -1.97, 35.71], [-3.23, -1.47, 32.42], [-2.5, -0.26, 32.3], [-7.72, -0.81, 48.56], [-2.21, 1.58, 48.56], [-2.2, 1.55, 45.3], [-7.72, -0.84, 45.3], [-7.72, -0.81, 42.06], [-2.21, 1.58, 42.06], [-2.2, 1.58, 38.9], [-7.72, -0.81, 38.9], [-7.73, -0.77, 35.11], [-2.24, 1.61, 35.23], [-7.37, -1.47, 31.58], [-6.64, -0.26, 31.72], [-5.66, -2.01, 48.56], [-6.35, -3.2, 48.56], [-6.34, -3.23, 45.3], [-5.65, -2.03, 45.3], [-5.66, -2.01, 42.06], [-6.34, -3.2, 42.06], [-6.34, -3.2, 38.9], [-5.65, -2.01, 38.9], [-5.65, -1.96, 35.29], [-6.35, -3.15, 35.01], [-5.29, -2.65, 31.79], [-4.63, -1.49, 32.25], [-1.52, 0.38, 48.56], [-2.21, -0.81, 48.56], [-2.2, -0.84, 45.3], [-1.51, 0.36, 45.3], [-1.52, 0.38, 42.06], [-2.21, -0.81, 42.06], [-2.2, -0.81, 38.9], [-1.51, 0.38, 38.9], [-1.53, 0.42, 35.3], [-2.19, -0.75, 35.71], [-1.17, -0.27, 31.84], [-6.68, -2.67, 31.52]], "relaxed_positions_A": [[-4.17, -0.02, 7.44], [-6.2, -1.19, 9.49], [-2.09, -1.2, 9.46], [-2.06, 1.2, 10.88], [-4.16, -2.4, 10.93], [-4.12, 0.01, 12.36], [-0.02, -0.01, 12.35], [-4.14, 2.39, 14.65], [-6.21, -1.19, 14.65], [-6.21, 1.19, 16.96], [-2.07, 1.19, 16.96], [-8.28, 0.0, 18.47], [-4.14, 0.0, 18.47], [-4.14, 2.39, 19.97], [-6.21, -1.19, 19.97], [-2.07, 1.19, 22.28], [-6.21, 1.19, 22.28], [-4.15, 0.0, 24.55], [-6.19, -3.57, 24.54], [-6.23, -1.2, 26.06], [-4.12, 2.41, 26.02], [-2.06, 1.21, 27.53], [-6.21, 1.21, 27.54], [-4.12, 0.03, 29.43], [-3.59, 1.61, 48.57], [-4.28, 0.42, 48.57], [-4.28, 0.39, 45.31], [-3.59, 1.59, 45.31], [-3.59, 1.61, 42.07], [-4.28, 0.42, 42.07], [-4.28, 0.42, 38.91], [-3.59, 1.61, 38.91], [-3.57, 1.59, 35.66], [-4.27, 0.4, 35.91], [-3.23, 0.95, 32.32], [-2.57, 2.1, 31.86], [-5.66, 0.42, 48.57], [-6.35, -0.77, 48.57], [-6.35, -0.8, 45.31], [-5.66, 0.39, 45.31], [-5.66, 0.42, 42.07], [-6.35, -0.78, 42.07], [-6.35, -0.78, 38.91], [-5.66, 0.42, 38.91], [-5.65, 0.39, 35.65], [-6.32, -0.78, 35.25], [-5.33, -0.27, 32.31], [-4.62, 0.92, 32.6], [-3.59, -0.77, 48.57], [-4.28, -1.97, 48.57], [-4.28, -2.0, 45.31], [-3.59, -0.8, 45.31], [-3.59, -0.78, 42.07], [-4.28, -1.97, 42.07], [-4.28, -1.97, 38.91], [-3.59, -0.78, 38.91], [-3.58, -0.8, 35.84], [-4.3, -2.0, 35.71], [-3.24, -1.45, 32.49], [-2.52, -0.25, 32.35], [-7.73, -0.77, 48.57], [-2.21, 1.61, 48.57], [-2.21, 1.59, 45.31], [-7.73, -0.8, 45.31], [-7.73, -0.78, 42.07], [-2.21, 1.61, 42.07], [-2.21, 1.61, 38.91], [-7.73, -0.78, 38.91], [-7.72, -0.8, 35.13], [-2.22, 1.58, 35.26], [-7.38, -1.46, 31.69], [-6.65, -0.25, 31.83], [-5.66, -1.97, 48.57], [-6.35, -3.16, 48.57], [-6.35, -3.19, 45.31], [-5.66, -2.0, 45.31], [-5.66, -1.97, 42.07], [-6.35, -3.16, 42.07], [-6.35, -3.17, 38.91], [-5.66, -1.97, 38.91], [-5.64, -1.99, 35.3], [-6.34, -3.18, 35.03], [-5.3, -2.64, 31.89], [-4.64, -1.48, 32.33], [-1.52, 0.42, 48.57], [-2.21, -0.77, 48.57], [-2.21, -0.8, 45.31], [-1.52, 0.39, 45.31], [-1.52, 0.42, 42.07], [-2.21, -0.78, 42.07], [-2.21, -0.78, 38.91], [-1.52, 0.42, 38.91], [-1.51, 0.39, 35.32], [-2.18, -0.78, 35.73], [-1.18, -0.26, 31.91], [-6.69, -2.66, 31.62]], "largest_force_eV_per_A": 0.023}, "notes_on_the_results": {"warnings": ["RbSmS₂'s bare levels, and so the dipole, are those of its partly filled plane, and may be far from a real surface's. So may the line-up, where the crystals hardly bond.", "In the slab of BN, the elements' potentials have shifted from the bulk's by amounts that differ by 0.44 eV, and their mean places its edges.", "The joined cell has rearranged, moving an atom of N in BN by 1.5 Å, and another search could end elsewhere.", "Alone, the slab of BN has rearranged, moving an atom of N by 1.6 Å, much as in the joined cell. Its bare levels are that slab's, and the work is measured against it."]}, "run_times": ["structure search with the learned potential PET-MAD and D3 (96 atoms): 320 s on 16 vCPUs (Intel Xeon).", "r²SCAN+rVV10 potentials and edges of a bulk crystal in our DFT code, 2 runs (4 atoms): 3 to 11 s each on 16 vCPUs (AMD EPYC).", "HSE06 band edges of a bulk crystal in our DFT code (4 atoms): 29 s on 16 vCPUs (AMD EPYC).", "HSE06 band edges of a bulk crystal in our DFT code (4 atoms): 4 s on 16 vCPUs (AMD EPYC).", "r²SCAN+rVV10 relaxation of a slab in our DFT code, 3 runs (24 to 96 atoms): 47 to 223 s each on 16 vCPUs (Intel Xeon).", "r²SCAN+rVV10 single point of a slab in our DFT code, 3 runs (24 to 96 atoms): 28 to 95 s each on 16 vCPUs (Intel Xeon)."]}